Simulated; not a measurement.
{"material": "Pm-3m ScPd₃(100) on F-43m SiC(110)", "family": "metals on semiconductors and insulators", "design": {"substrate": "SiC", "film": "ScPd3", "fit": 1}, "method": "One abrupt interface between two stoichiometric slabs in vacuum, at 0 K, with the film strained to the substrate. Indices are on the axes of each space group's standard setting. Each crystal was relaxed beforehand in r²SCAN+rVV10 in VASP. The learned potential PET-MAD ranked its faces and endings, and with D3 chose the arrangement, and but for magnetic metals and some other magnets set the film's thinning and inner displacements and each slab's far face, which DFT holds as they are. r²SCAN+rVV10 in our DFT code (PAW, 480 eV, dipole correction) relaxed up to 6 Å on each side of the interface, and the same atoms of each slab alone, for up to three pairs of endings. The values are those of the pair with the highest work of separation less the cost of its two cuts, which is the potential's less what the bare slabs gain in DFT. Band edges are those of the unstrained bulk crystals in HSE06, plus any spin–orbit shift from r²SCAN in VASP, lined up by the atoms' potentials in each slab's middle, and followed to the interface along any field there.", "check_against_measurements": {"summary": "The barriers were compared with published measurements on 249 pairs, whatever face was measured and with a pair's two barriers related by its measured gap, and were 0.45 eV off for electrons and 0.53 for holes (root mean square), with the largest misses on wide gaps. Their differences between two substrates under one metal beat predicting none, though for electrons only narrowly without the gaps of over 5 eV, but those between two metals on one substrate didn't: they were 0.44 eV off against 0.38, though 70% of those measured at 0.2 eV or more had the right sign. The works were compared with those of 62 pairs, mostly from liquid drops on ceramics or glass and then raised by 28% (the median by which the solid metals' calculated surface energies exceed their liquids' measured surface tensions), and were 0.76 J/m² too high on average, most of all on nitrides, SiC and diamond, and their differences were worse than predicting none (1.04 against 0.54 J/m²). The dipole is unchecked. Where two metals' barriers were calculated to differ by 0.65 eV or more, the measured difference was typically a third of that, so a ranking of metals is the calculation's, and may not hold in real contacts. The 25 electron barriers that were calculated at 0.6 eV or less, with 1.5 eV or more for holes, were 0.5 eV too low on average. About a fifth of the library was added after this comparison: most of its magnets, ordered alloys and semimetals, every crystal of over 24 atoms, and those with Pr, Nd or a noble gas. Eleven electron barriers with those metals, seven of them Cr's, were then 0.77 eV off, or 0.43 without Cr on BN, which was 2.2 eV too low. Three more were stopped unfinished.", "properties": {"electron barrier": {"bar": "missed, with an error in a change of substrate of 0.63 eV, against a bar of 0.40 and 1.31 for predicting no change", "least_change_taken_as_resolved": "0.65 eV"}, "hole barrier": {"bar": "missed, with an error in a change of substrate of 0.80 eV, against a bar of 0.40 and 1.71 for predicting no change", "least_change_taken_as_resolved": "0.8 eV"}}, "failed": {"a barrier's change between two metals on one substrate": "an error of 0.44 eV, against a bar of 0.40 and 0.38 for predicting no change", "work of separation": "an error in a change of 1.04 J/m², against a bar of 0.45 and 0.54 for predicting no change"}}, "known_limit": "Against measurements of liquid metals on crystals with a gap, this method's works of separation did worse than predicting no change. They are those of ideal, clean faces, and can be many times the measured ones, above all on diamond, SiC and nitrides. Our DFT code often warns that a k-mesh, which is shifted off Γ, lacks the crystal's symmetry. For 107 bulk crystals with that warning, the HSE06 gaps were within 0.1 eV of VASP's. Its effect on the slabs is untested.", "warnings": ["Nothing tests how far the two crystals would react in time, or whether this interface could be grown. Other faces, endings or oxygen contents can give very different values."], "caution": "Some of these results are doubtful; see the notes after them.", "substrate": {"formula": "SiC", "space_group": "F-43m", "lattice_lengths_A": [4.35, 4.35, 4.35], "face": "(110)", "cells_in_the_ending": 1, "outer_planes_before_relaxing": "SiC, SiC at 1.5 Å", "on_the_relaxed_bare_face": "each element's outermost atom lies at a depth of 0.0 Å for C and 0.2 Å for Si", "hse06_gap_eV": 2.22, "r2scan_rvv10_gap_without_spin_orbit_coupling_eV": 1.68, "spin_orbit_coupling_included": false, "bare_ionisation_energy_eV": 6.72, "bare_electron_affinity_eV": 4.49}, "film": {"formula": "ScPd3", "space_group": "Pm-3m", "lattice_lengths_A": [3.966, 3.966, 3.966], "face": "(100)", "cells_in_the_ending": 1, "outer_planes_before_relaxing": "Pd₂, ScPd at 2.0 Å", "on_the_relaxed_bare_face": "each element's outermost atom lies at a depth of 0.0 Å for Pd and 1.8 Å for Sc", "note": "The lattice lengths are the unstrained crystal's, and the bare levels the strained film's.", "bare_work_function_eV": 4.71}, "fit": "5 cells of ScPd₃(100) on 6 of SiC(110), with [02-1] along [001], in 80.3 Å² and 204 atoms; the film is strained by +4.1% and −1.9% in the plane and −0.9% along its normal", "values": {"electron_barrier_eV": 0.84, "hole_barrier_eV": 1.39, "work_of_separation_J_per_m2": 3.09, "shortest_distance_across_A": 2.12, "interface_dipole_eV": -0.62}, "standard_errors": {"electron_barrier_eV": 0.01, "hole_barrier_eV": 0.01, "interface_dipole_eV": 0.3, "shortest_distance_across_A": 0.02}, "definitions": {"electron_barrier_eV": "The substrate's conduction edge less the Fermi level.", "hole_barrier_eV": "The Fermi level less the substrate's valence edge.", "work_of_separation_J_per_m2": "The energy to part the interface into two relaxed slabs, with the film still strained.", "shortest_distance_across_A": "The shortest distance between an atom of the substrate and one of the film.", "interface_dipole_eV": "How far joining raises the film's levels against the substrate's, from where a common vacuum level puts them.", "standard_errors": "Rough allowances for tied endings, a field in a slab, charge in r²SCAN's bands or a semimetal's gap on the k-mesh. They aren't statistical, and leave out the method's own error."}, "search": ["the learned potential PET-MAD, with D3's dispersion, relaxed 32 placings of 2 pairs of endings, and has a work of separation of 3.01 J/m² for this one", "SiC ends, before relaxing and in one cell of its face, in SiC, SiC at 1.5 Å", "ScPd₃ ends, before relaxing and in one cell of its face, in Pd₂, ScPd at 2.0 Å"], "other_endings": ["in the same DFT with ScPd₃ ending in ScPd, Pd₂ at 2.0 Å, which ranks 0.00 J/m² behind: electron barrier 0.82 eV, hole barrier 1.40 eV, dipole −1.22 eV and work of separation 3.10 J/m², with a bare work function of 4.09 eV for ScPd₃ and Sc–C nearest across (its joined cell's furthest atom, of Pd, moved 0.64 Å; less sure, for states deep in a bare slab's gap)", "another pair of endings ties with the first, in this ranking or in the potential's alone, so its values could have come first"], "bonding": "shortest distance across 2.12 Å (Pd–C, the film's atom first); contacts within 1.17 times their covalent radii and 0.7 Å of both atoms' shortest: Pd–C 8.7 per nm² at 2.12–2.27 Å, Pd–Si 13.7 per nm² at 2.29–2.66 Å", "structure": {"cell_A": [[0.0, 8.701, 0.0], [-9.228, 0.0, 0.0], [0.0, 0.0, 43.2]], "symbols": "Si C Si C Si C Si C Si C Si C Si C Si C Si C Si C Si C Si C Si C Si C Si C Si C Si C Si C Si C Si C Si C Si C Si C Si C Si C Si C Si C Si C Si C Si C Si C Si C Si C Si C Si C Si C Si C Si C Si C Si C Si C Si C Si C Si C Si C Si C Si C Si C Si C Si C Si C Si C Si C Si C Si C Si C Si C Si C Si C Si C Si C Si C Si C Si C Si C Si C Si C Si C Si C Si C Si C Si C Sc Pd Pd Pd Sc Pd Pd Pd Sc Pd Pd Pd Sc Pd Pd Pd Sc Pd Pd Pd Sc Pd Pd Pd Sc Pd Pd Pd Sc Pd Pd Pd Sc Pd Pd Pd Sc Pd Pd Pd Sc Pd Pd Pd Sc Pd Pd Pd Sc Pd Pd Pd Sc Pd Pd Pd Sc Pd Pd Pd", "substrate_atoms": 144, "positions_from_the_learned_potential_A": [[-4.62, 1.95, 7.58], [-6.15, 1.13, 7.34], [-6.15, 0.0, 8.81], [-4.62, 3.29, 8.85], [-4.62, 2.17, 10.42], [-6.15, 1.08, 10.39], [-6.15, 0.0, 11.94], [-4.62, 3.27, 11.94], [-4.61, 2.18, 13.47], [-6.15, 1.09, 13.47], [-6.15, 0.0, 15.01], [-4.61, 3.26, 15.01], [-4.61, 2.18, 16.55], [-6.15, 1.09, 16.55], [-6.15, 0.0, 18.09], [-4.61, 3.26, 18.09], [-4.61, 2.17, 19.63], [-6.15, 1.09, 19.62], [-6.16, 8.7, 21.15], [-4.61, 3.26, 21.16], [-4.63, 2.16, 22.71], [-6.15, 1.09, 22.7], [-6.11, 8.57, 24.12], [-4.66, 3.29, 24.18], [-4.62, 6.3, 7.58], [-6.15, 5.48, 7.34], [-6.15, 4.35, 8.81], [-4.62, 7.64, 8.85], [-4.62, 6.52, 10.42], [-6.15, 5.43, 10.39], [-6.15, 4.35, 11.94], [-4.62, 7.62, 11.94], [-4.61, 6.53, 13.47], [-6.15, 5.44, 13.47], [-6.15, 4.35, 15.01], [-4.61, 7.61, 15.01], [-4.61, 6.53, 16.55], [-6.15, 5.44, 16.55], [-6.15, 4.35, 18.09], [-4.61, 7.61, 18.09], [-4.61, 6.52, 19.63], [-6.15, 5.44, 19.62], [-6.15, 4.35, 21.15], [-4.62, 7.62, 21.16], [-4.59, 6.52, 22.71], [-6.14, 5.47, 22.66], [-6.16, 4.37, 24.17], [-4.54, 7.6, 24.23], [-1.54, 1.95, 7.58], [-3.08, 1.13, 7.34], [-3.08, 0.0, 8.81], [-1.54, 3.29, 8.85], [-1.54, 2.17, 10.42], [-3.08, 1.08, 10.39], [-3.08, 0.0, 11.94], [-1.54, 3.27, 11.94], [-1.54, 2.18, 13.47], [-3.08, 1.09, 13.47], [-3.08, 0.0, 15.01], [-1.54, 3.26, 15.01], [-1.54, 2.18, 16.55], [-3.08, 1.09, 16.55], [-3.08, 0.0, 18.09], [-1.54, 3.26, 18.09], [-1.54, 2.17, 19.62], [-3.08, 1.09, 19.62], [-3.08, 8.7, 21.15], [-1.53, 3.26, 21.16], [-1.55, 2.17, 22.71], [-3.08, 1.11, 22.67], [-2.99, 8.67, 24.15], [-1.63, 3.27, 24.2], [-1.54, 6.3, 7.58], [-3.08, 5.48, 7.34], [-3.08, 4.35, 8.81], [-1.54, 7.64, 8.85], [-1.54, 6.52, 10.42], [-3.08, 5.43, 10.39], [-3.08, 4.35, 11.94], [-1.54, 7.62, 11.94], [-1.54, 6.53, 13.47], [-3.08, 5.44, 13.47], [-3.08, 4.35, 15.01], [-1.54, 7.61, 15.01], [-1.54, 6.53, 16.55], [-3.08, 5.44, 16.55], [-3.08, 4.35, 18.09], [-1.54, 7.61, 18.09], [-1.54, 6.52, 19.62], [-3.08, 5.44, 19.62], [-3.07, 4.34, 21.15], [-1.54, 7.62, 21.16], [-1.54, 6.51, 22.7], [-3.08, 5.45, 22.67], [-3.16, 4.32, 24.16], [-1.48, 7.65, 24.13], [-7.69, 1.95, 7.58], [-0.0, 1.13, 7.34], [-0.0, 0.0, 8.81], [-7.69, 3.29, 8.85], [-7.69, 2.17, 10.42], [-0.0, 1.08, 10.39], [-0.0, 0.0, 11.94], [-7.69, 3.27, 11.94], [-7.69, 2.18, 13.47], [0.0, 1.09, 13.47], [-9.23, 0.0, 15.01], [-7.69, 3.26, 15.01], [-7.69, 2.18, 16.55], [-9.23, 1.09, 16.55], [-9.23, 0.0, 18.09], [-7.69, 3.26, 18.09], [-7.69, 2.18, 19.63], [-0.0, 1.09, 19.62], [-0.0, 0.0, 21.16], [-7.68, 3.26, 21.17], [-7.68, 2.17, 22.74], [-9.22, 1.12, 22.69], [-9.18, 8.64, 24.15], [-7.7, 3.35, 24.17], [-7.69, 6.3, 7.58], [-0.0, 5.48, 7.34], [-0.0, 4.35, 8.81], [-7.69, 7.64, 8.85], [-7.69, 6.52, 10.42], [-0.0, 5.43, 10.39], [-0.0, 4.35, 11.94], [-7.69, 7.62, 11.94], [-7.69, 6.53, 13.47], [0.0, 5.44, 13.47], [-9.23, 4.35, 15.01], [-7.69, 7.61, 15.01], [-7.69, 6.53, 16.55], [-9.23, 5.44, 16.55], [-9.23, 4.35, 18.09], [-7.69, 7.61, 18.09], [-7.69, 6.52, 19.62], [-9.23, 5.44, 19.62], [-9.22, 4.34, 21.15], [-7.7, 7.61, 21.15], [-7.69, 6.51, 22.69], [-0.01, 5.44, 22.69], [-0.06, 4.28, 24.15], [-7.65, 7.61, 24.16], [-0.84, 2.92, 35.85], [-7.31, 2.05, 35.86], [-8.23, 3.8, 33.96], [-9.15, 1.19, 33.96], [-0.85, 2.92, 31.96], [-7.3, 2.06, 31.99], [-8.23, 3.8, 30.05], [-9.16, 1.19, 30.03], [-0.89, 2.91, 28.07], [-7.26, 2.1, 28.18], [-8.14, 3.77, 26.24], [-9.01, 1.16, 26.16], [-6.38, 4.66, 35.85], [-3.61, 3.79, 35.86], [-4.54, 5.54, 33.96], [-5.46, 2.93, 33.96], [-6.38, 4.66, 31.96], [-3.61, 3.8, 31.99], [-4.52, 5.52, 30.04], [-5.43, 2.94, 30.04], [-6.32, 4.69, 28.04], [-3.58, 3.84, 27.97], [-4.67, 5.64, 25.77], [-5.43, 2.83, 26.15], [-8.23, 8.14, 35.85], [-5.46, 7.27, 35.86], [-6.38, 0.32, 33.96], [-7.3, 6.41, 33.96], [-8.23, 8.14, 31.96], [-5.46, 7.28, 31.99], [-6.37, 0.3, 30.03], [-7.31, 6.4, 30.06], [-8.3, 8.1, 28.11], [-5.52, 7.18, 28.12], [-6.38, 0.34, 26.35], [-7.54, 6.45, 25.98], [-4.53, 1.18, 35.85], [-1.77, 0.31, 35.86], [-2.69, 2.06, 33.96], [-3.61, 8.15, 33.96], [-4.54, 1.18, 31.96], [-1.77, 0.32, 31.99], [-2.69, 2.08, 30.04], [-3.62, 8.15, 30.02], [-4.45, 1.26, 28.13], [-1.79, 0.35, 28.07], [-2.45, 1.91, 25.78], [-3.72, 8.16, 26.32], [-2.69, 6.4, 35.85], [-9.15, 5.53, 35.86], [-0.84, 7.28, 33.96], [-1.76, 4.67, 33.96], [-2.69, 6.4, 31.96], [-9.15, 5.54, 31.99], [-0.87, 7.28, 30.03], [-1.77, 4.66, 30.03], [-2.7, 6.37, 28.1], [-9.14, 5.52, 28.11], [-0.98, 7.21, 26.16], [-1.65, 4.67, 26.05]], "relaxed_positions_A": [[-4.62, 1.95, 7.58], [-6.15, 1.13, 7.34], [-6.15, 0.0, 8.81], [-4.62, 3.29, 8.85], [-4.62, 2.17, 10.42], [-6.15, 1.08, 10.39], [-6.15, 0.0, 11.94], [-4.62, 3.27, 11.94], [-4.61, 2.18, 13.47], [-6.15, 1.09, 13.47], [-6.15, 0.0, 15.01], [-4.61, 3.26, 15.01], [-4.61, 2.18, 16.55], [-6.15, 1.09, 16.55], [-6.15, 0.0, 18.09], [-4.61, 3.26, 18.09], [-4.61, 2.18, 19.63], [-6.15, 1.09, 19.63], [-6.16, 8.7, 21.16], [-4.61, 3.27, 21.17], [-4.63, 2.18, 22.72], [-6.15, 1.09, 22.71], [-6.1, 8.58, 24.12], [-4.67, 3.32, 24.19], [-4.62, 6.3, 7.58], [-6.15, 5.48, 7.34], [-6.15, 4.35, 8.81], [-4.62, 7.64, 8.85], [-4.62, 6.52, 10.42], [-6.15, 5.43, 10.39], [-6.15, 4.35, 11.94], [-4.62, 7.62, 11.94], [-4.61, 6.53, 13.47], [-6.15, 5.44, 13.47], [-6.15, 4.35, 15.01], [-4.61, 7.61, 15.01], [-4.61, 6.53, 16.55], [-6.15, 5.44, 16.55], [-6.15, 4.35, 18.09], [-4.61, 7.61, 18.09], [-4.61, 6.53, 19.63], [-6.15, 5.44, 19.62], [-6.15, 4.36, 21.16], [-4.61, 7.62, 21.17], [-4.59, 6.54, 22.73], [-6.15, 5.48, 22.68], [-6.18, 4.4, 24.2], [-4.53, 7.64, 24.23], [-1.54, 1.95, 7.58], [-3.08, 1.13, 7.34], [-3.08, 0.0, 8.81], [-1.54, 3.29, 8.85], [-1.54, 2.17, 10.42], [-3.08, 1.08, 10.39], [-3.08, 0.0, 11.94], [-1.54, 3.27, 11.94], [-1.54, 2.18, 13.47], [-3.08, 1.09, 13.47], [-3.08, 0.0, 15.01], [-1.54, 3.26, 15.01], [-1.54, 2.18, 16.55], [-3.08, 1.09, 16.55], [-3.08, 0.0, 18.09], [-1.54, 3.26, 18.09], [-1.54, 2.18, 19.63], [-3.08, 1.09, 19.62], [-3.08, 8.71, 21.15], [-1.53, 3.27, 21.17], [-1.54, 2.19, 22.72], [-3.08, 1.13, 22.67], [-2.98, 8.71, 24.16], [-1.63, 3.26, 24.23], [-1.54, 6.3, 7.58], [-3.08, 5.48, 7.34], [-3.08, 4.35, 8.81], [-1.54, 7.64, 8.85], [-1.54, 6.52, 10.42], [-3.08, 5.43, 10.39], [-3.08, 4.35, 11.94], [-1.54, 7.62, 11.94], [-1.54, 6.53, 13.47], [-3.08, 5.44, 13.47], [-3.08, 4.35, 15.01], [-1.54, 7.61, 15.01], [-1.54, 6.53, 16.55], [-3.08, 5.44, 16.55], [-3.08, 4.35, 18.09], [-1.54, 7.61, 18.09], [-1.54, 6.53, 19.63], [-3.08, 5.44, 19.63], [-3.07, 4.35, 21.16], [-1.54, 7.62, 21.17], [-1.54, 6.52, 22.71], [-3.08, 5.45, 22.69], [-3.15, 4.32, 24.17], [-1.48, 7.67, 24.14], [-7.69, 1.95, 7.58], [-0.0, 1.13, 7.34], [-0.0, 0.0, 8.81], [-7.69, 3.29, 8.85], [-7.69, 2.17, 10.42], [-0.0, 1.08, 10.39], [-0.0, 0.0, 11.94], [-7.69, 3.27, 11.94], [-7.69, 2.18, 13.47], [0.0, 1.09, 13.47], [-9.23, 0.0, 15.01], [-7.69, 3.26, 15.01], [-7.69, 2.18, 16.55], [-9.23, 1.09, 16.55], [-9.23, 0.0, 18.09], [-7.69, 3.26, 18.09], [-7.69, 2.18, 19.63], [0.0, 1.09, 19.63], [-0.0, 0.01, 21.17], [-7.68, 3.27, 21.18], [-7.68, 2.18, 22.74], [-9.22, 1.13, 22.7], [-9.18, 8.66, 24.17], [-7.71, 3.35, 24.17], [-7.69, 6.3, 7.58], [-0.0, 5.48, 7.34], [-0.0, 4.35, 8.81], [-7.69, 7.64, 8.85], [-7.69, 6.52, 10.42], [-0.0, 5.43, 10.39], [-0.0, 4.35, 11.94], [-7.69, 7.62, 11.94], [-7.69, 6.53, 13.47], [0.0, 5.44, 13.47], [-9.23, 4.35, 15.01], [-7.69, 7.61, 15.01], [-7.69, 6.53, 16.55], [-9.23, 5.44, 16.55], [-9.23, 4.35, 18.09], [-7.69, 7.61, 18.09], [-7.69, 6.53, 19.63], [-9.23, 5.44, 19.63], [-9.22, 4.34, 21.17], [-7.7, 7.62, 21.16], [-7.7, 6.52, 22.7], [-0.01, 5.45, 22.7], [-0.06, 4.3, 24.17], [-7.65, 7.62, 24.18], [-0.84, 2.87, 35.84], [-7.31, 2.0, 35.85], [-8.23, 3.74, 33.96], [-9.15, 1.13, 33.96], [-0.85, 2.87, 31.96], [-7.31, 2.0, 31.98], [-8.23, 3.75, 30.02], [-9.16, 1.13, 30.02], [-0.88, 2.87, 28.1], [-7.25, 2.04, 28.16], [-8.15, 3.7, 26.23], [-9.04, 1.12, 26.2], [-6.38, 4.61, 35.84], [-3.62, 3.74, 35.85], [-4.54, 5.48, 33.96], [-5.46, 2.87, 33.96], [-6.38, 4.61, 31.96], [-3.61, 3.74, 31.98], [-4.52, 5.47, 30.03], [-5.44, 2.89, 30.04], [-6.34, 4.63, 28.03], [-3.59, 3.78, 27.96], [-4.65, 5.56, 25.81], [-5.41, 2.77, 26.11], [-8.23, 8.09, 35.84], [-5.46, 7.22, 35.85], [-6.38, 0.26, 33.96], [-7.3, 6.35, 33.96], [-8.23, 8.09, 31.96], [-5.46, 7.22, 31.98], [-6.37, 0.25, 30.02], [-7.31, 6.34, 30.04], [-8.29, 8.05, 28.11], [-5.5, 7.12, 28.1], [-6.39, 0.27, 26.36], [-7.55, 6.39, 25.93], [-4.54, 1.13, 35.84], [-1.77, 0.26, 35.85], [-2.69, 2.0, 33.96], [-3.61, 8.09, 33.96], [-4.54, 1.13, 31.96], [-1.77, 0.26, 31.98], [-2.69, 2.02, 30.02], [-3.62, 8.09, 30.02], [-4.47, 1.19, 28.14], [-1.81, 0.29, 28.06], [-2.47, 1.89, 25.84], [-3.71, 8.08, 26.28], [-2.69, 6.35, 35.84], [-9.15, 5.48, 35.85], [-0.85, 7.22, 33.96], [-1.77, 4.61, 33.96], [-2.69, 6.35, 31.96], [-9.15, 5.48, 31.98], [-0.86, 7.23, 30.03], [-1.77, 4.61, 30.02], [-2.68, 6.34, 28.11], [-9.14, 5.49, 28.09], [-0.96, 7.18, 26.13], [-1.65, 4.62, 26.06]], "largest_force_eV_per_A": 0.021}, "notes_on_the_results": {"warnings": ["Alone, the slab of SiC has states deep in its gap, as a face that isn't fully reconstructed does. Its bare levels, the dipole and the work may therefore be far from a real surface's, and so may the line-up where the crystals hardly bond."]}, "run_times": ["structure search with the learned potential PET-MAD and D3 (204 atoms): 540 s on 16 vCPUs (AMD EPYC).", "r²SCAN+rVV10 potentials and edges of a bulk crystal in our DFT code (2 atoms): 6 s on 16 vCPUs (Intel Xeon).", "HSE06 band edges of a bulk crystal in our DFT code (2 atoms): 8 s on 16 vCPUs (Intel Xeon).", "r²SCAN+rVV10 relaxation of a slab in our DFT code, 5 runs (60 to 204 atoms): 56 to 672 s each on 16 vCPUs (AMD EPYC, Intel Xeon).", "r²SCAN+rVV10 single point of a slab in our DFT code, 5 runs (60 to 204 atoms): 32 to 550 s each on 16 vCPUs (AMD EPYC, Intel Xeon)."]}